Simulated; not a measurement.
{"material": "P-3m1 BaMg₂As₂(0001) on Pnma Sb₂S₃(100)", "family": "junctions of semiconductors and insulators", "design": {"substrate": "Sb2S3", "film": "BaMg2As2", "fit": 1}, "method": "One abrupt interface between two stoichiometric slabs in vacuum, at 0 K, with the film strained to the substrate. Indices are on the axes of each space group's standard setting. Each crystal was relaxed beforehand in r²SCAN+rVV10 in VASP. The learned potential PET-MAD ranked its faces and endings, and with D3 chose the arrangement, and but for magnetic metals and some other magnets set the film's thinning and inner displacements and each slab's far face, which DFT holds as they are. r²SCAN+rVV10 in our DFT code (PAW, 480 eV, dipole correction) relaxed up to 6 Å on each side of the interface, and the same atoms of each slab alone, for up to three pairs of endings. The values are those of the pair with the highest work of separation less the cost of its two cuts, which is the potential's less what the bare slabs gain in DFT. Band edges are those of the unstrained bulk crystals in HSE06, plus any spin–orbit shift from r²SCAN in VASP, lined up by the atoms' potentials in each slab's middle, and followed to the interface along any field there.", "check_against_measurements": {"summary": "The valence offsets were compared with published measurements on 103 pairs, whatever face was measured, and the conduction offsets on 40, many of them derived from measured gaps. They were 0.91 and 0.93 eV off (root mean square). Half of the valence offsets were within 0.38 eV, but 19 missed by over 1 eV, and the worst by 3.9 eV. Sorted afterwards, those with a face that is said to be made neutral by a partly filled plane, or with a warning of a field, did no better than predicting no change, and those with a gap of over 6 eV were about 1.2 eV off. The work and the dipole are unchecked. About a fifth of the library was added after this comparison: most of its magnets, ordered alloys and semimetals, every crystal of over 24 atoms, and those with Pr, Nd or a noble gas.", "properties": {"valence offset": {"bar": "missed, with a mean error in a change of 0.92 eV, against a bar of 0.35 and 1.76 for predicting no change", "least_change_taken_as_resolved": "0.95 eV"}, "conduction offset": {"bar": "missed, with a mean error in a change of 0.70 eV, against a bar of 0.35 and 1.42 for predicting no change", "least_change_taken_as_resolved": "0.95 eV"}}}, "warnings": ["Nothing tests how far the two crystals would react in time, or whether this interface could be grown. Other faces, endings or oxygen contents can give very different values."], "substrate": {"formula": "Sb2S3", "space_group": "Pnma", "lattice_lengths_A": [11.443, 3.839, 11.22], "face": "(100)", "cells_in_the_ending": 1, "outer_planes_before_relaxing": "S, SbS at 0.8 Å, SbS at 1.9 Å, SbS at 2.8 Å", "on_the_relaxed_bare_face": "each element's outermost atom lies at a depth of 0.0 Å for S and 0.7 Å for Sb", "hse06_gap_eV": 1.78, "r2scan_rvv10_gap_without_spin_orbit_coupling_eV": 1.47, "spin_orbit_coupling_included": true, "bare_ionisation_energy_eV": 5.79, "bare_electron_affinity_eV": 4.0}, "film": {"formula": "BaMg2As2", "space_group": "P-3m1", "lattice_lengths_A": [4.468, 4.468, 7.729], "face": "(0001)", "cells_in_the_ending": 1, "outer_planes_before_relaxing": "Mg, As at 0.8 Å, Ba at 2.9 Å", "on_the_relaxed_bare_face": "each element's outermost atom lies at a depth of 0.0 Å for Mg, 0.6 Å for As and 2.8 Å for Ba", "note": "The lattice lengths are the unstrained crystal's, and the bare levels the strained film's.", "hse06_gap_eV": 1.57, "r2scan_rvv10_gap_without_spin_orbit_coupling_eV": 1.4, "spin_orbit_coupling_included": true, "bare_ionisation_energy_eV": 4.24, "bare_electron_affinity_eV": 2.66}, "fit": "5 cells of BaMg₂As₂(0001) on 2 of Sb₂S₃(100), with [1-100] along [010], in 86.1 Å² and 155 atoms; the film is strained by +0.4% and −0.8% in the plane and +0.2% along its normal", "values": {"valence_offset_eV": 0.91, "conduction_offset_eV": 0.7, "work_of_separation_J_per_m2": 0.47, "shortest_distance_across_A": 2.49, "interface_dipole_eV": -0.64, "alignment": "staggered (type II), with the lower conduction edge in Sb₂S₃ and the higher valence edge in BaMg₂As₂"}, "standard_errors": {}, "definitions": {"valence_offset_eV": "The film's valence edge less the substrate's.", "conduction_offset_eV": "The film's conduction edge less the substrate's.", "work_of_separation_J_per_m2": "The energy to part the interface into two relaxed slabs, with the film still strained.", "shortest_distance_across_A": "The shortest distance between an atom of the substrate and one of the film.", "interface_dipole_eV": "How far joining raises the film's levels against the substrate's, from where a common vacuum level puts them."}, "search": ["the learned potential PET-MAD, with D3's dispersion, relaxed 32 placings, and has a work of separation of 0.51 J/m² for this one", "Sb₂S₃ ends, before relaxing and in one cell of its face, in S, SbS at 0.8 Å, SbS at 1.9 Å, SbS at 2.8 Å", "BaMg₂As₂ ends, before relaxing and in one cell of its face, in Mg, As at 0.8 Å, Ba at 2.9 Å"], "other_endings": [], "bonding": "shortest distance across 2.49 Å (Mg–S, the film's atom first); contacts within 1.17 times their covalent radii and 0.7 Å of both atoms' shortest: Mg–S 3.5 per nm² at 2.49–2.59 Å, As–Sb 1.2 per nm² at 2.74 Å, Mg–Sb 1.2 per nm² at 3.15 Å", "structure": {"cell_A": [[-7.678, 0.0, 0.0], [-3.839, -11.22, 0.0], [0.0, 0.0, 60.48]], "symbols": "S Sb S S Sb Sb S S Sb S S Sb S S Sb Sb S S Sb S S Sb S S Sb Sb S S Sb S S Sb S S Sb Sb S S Sb S S Sb S S Sb Sb S S Sb S S Sb S S Sb Sb S S Sb S S Sb S S Sb Sb S S Sb S S Sb S S Sb Sb S S Sb S Mg As Ba As Mg Mg As Ba As Mg Mg As Ba As Mg Mg As Ba As Mg Mg As Ba As Mg Mg As Ba As Mg Mg As Ba As Mg Mg As Ba As Mg Mg As Ba As Mg Mg As Ba As Mg Mg As Ba As Mg Mg As Ba As Mg Mg As Ba As Mg Mg As Ba As Mg Mg As Ba As Mg", "substrate_atoms": 80, "positions_from_the_learned_potential_A": [[-6.73, -9.14, 7.74], [-4.81, -10.79, 8.43], [-4.81, -6.27, 8.48], [-6.72, -1.45, 9.56], [-6.73, -7.39, 9.67], [-4.8, -3.62, 10.42], [-4.8, -9.91, 10.7], [-6.72, -4.97, 11.45], [-6.73, -0.42, 11.8], [-4.8, -2.2, 12.47], [-6.72, -7.75, 13.47], [-4.8, -6.0, 14.13], [-4.8, -10.54, 14.4], [-6.72, -4.24, 15.25], [-6.72, -9.27, 15.49], [-4.8, -1.95, 16.15], [-4.8, -6.98, 16.39], [-6.72, -0.68, 17.24], [-6.72, -5.22, 17.51], [-4.8, -3.47, 18.16], [-6.72, -9.08, 19.2], [-4.8, -10.83, 19.85], [-4.8, -6.29, 20.12], [-6.72, -1.37, 20.97], [-6.72, -7.56, 21.21], [-4.8, -3.66, 21.87], [-4.8, -9.85, 22.11], [-6.72, -4.93, 22.96], [-6.72, -0.39, 23.23], [-4.8, -2.14, 23.89], [-6.75, -7.77, 24.89], [-4.78, -5.91, 25.56], [-4.79, -10.49, 25.9], [-6.69, -4.28, 26.57], [-6.75, -9.06, 26.98], [-4.81, -1.7, 27.49], [-4.83, -7.06, 27.79], [-6.83, -0.54, 28.82], [-6.72, -5.37, 28.8], [-4.8, -3.39, 29.49], [-10.57, -9.14, 7.74], [-8.65, -10.79, 8.43], [-8.65, -6.27, 8.48], [-2.88, -1.45, 9.56], [-2.89, -7.39, 9.67], [-8.64, -3.62, 10.42], [-8.64, -9.91, 10.7], [-2.88, -4.97, 11.45], [-2.89, -0.42, 11.8], [-0.97, -2.2, 12.47], [-2.88, -7.75, 13.47], [-8.64, -6.0, 14.13], [-8.64, -10.54, 14.4], [-2.88, -4.24, 15.25], [-10.56, -9.27, 15.49], [-0.96, -1.95, 16.15], [-8.64, -6.98, 16.39], [-2.88, -0.68, 17.24], [-2.88, -5.22, 17.51], [-8.64, -3.47, 18.16], [-10.56, -9.08, 19.2], [-8.64, -10.83, 19.85], [-8.64, -6.29, 20.12], [-2.88, -1.37, 20.97], [-2.88, -7.56, 21.21], [-8.64, -3.66, 21.87], [-8.64, -9.85, 22.11], [-2.88, -4.93, 22.96], [-2.88, -0.39, 23.23], [-0.96, -2.14, 23.89], [-2.86, -7.78, 24.93], [-8.65, -5.96, 25.53], [-8.67, -10.52, 25.95], [-2.92, -4.28, 26.69], [-10.55, -9.17, 26.99], [-0.96, -1.51, 27.37], [-8.62, -7.0, 27.84], [-2.88, -0.65, 28.71], [-2.88, -5.0, 29.11], [-8.59, -3.52, 29.44], [-2.78, -4.42, 52.74], [-4.05, -2.18, 52.16], [-1.49, -2.17, 49.96], [-2.77, -4.42, 47.85], [-4.04, -2.18, 47.05], [-2.77, -4.42, 45.15], [-4.05, -2.17, 44.35], [-1.49, -2.17, 42.23], [-2.77, -4.42, 40.11], [-4.04, -2.18, 39.31], [-2.77, -4.42, 37.41], [-4.05, -2.17, 36.61], [-1.52, -2.14, 34.5], [-2.8, -4.46, 32.48], [-4.09, -2.19, 31.65], [-6.62, -6.66, 52.74], [-7.89, -4.42, 52.16], [-5.33, -4.42, 49.96], [-6.61, -6.66, 47.85], [-7.88, -4.42, 47.05], [-6.61, -6.66, 45.15], [-7.89, -4.42, 44.35], [-5.33, -4.42, 42.23], [-6.61, -6.66, 40.11], [-7.88, -4.42, 39.31], [-6.61, -6.66, 37.41], [-7.89, -4.42, 36.61], [-5.35, -4.43, 34.5], [-6.62, -6.62, 32.13], [-7.92, -4.24, 31.76], [-6.62, -11.15, 52.74], [-7.89, -8.91, 52.16], [-5.33, -8.9, 49.96], [-6.61, -11.15, 47.85], [-7.88, -8.91, 47.05], [-6.61, -11.15, 45.15], [-7.89, -8.91, 44.35], [-5.33, -8.91, 42.23], [-6.61, -11.15, 40.11], [-7.88, -8.91, 39.31], [-6.61, -11.15, 37.41], [-7.89, -8.91, 36.61], [-5.29, -8.94, 34.41], [-6.56, -11.16, 32.32], [-7.86, -8.94, 31.62], [-10.46, -8.91, 52.74], [-4.05, -6.67, 52.16], [-9.17, -6.66, 49.96], [-10.45, -8.91, 47.85], [-4.04, -6.66, 47.05], [-10.45, -8.91, 45.15], [-4.05, -6.66, 44.35], [-9.17, -6.66, 42.23], [-10.45, -8.91, 40.11], [-4.04, -6.66, 39.31], [-10.45, -8.91, 37.41], [-4.05, -6.66, 36.61], [-9.14, -6.68, 34.45], [-10.42, -8.93, 32.18], [-4.01, -6.7, 31.66], [-6.62, -2.18, 52.74], [-4.05, -11.16, 52.16], [-9.17, -11.15, 49.96], [-6.61, -2.17, 47.85], [-4.04, -11.15, 47.05], [-6.61, -2.17, 45.15], [-4.05, -11.15, 44.35], [-9.17, -11.15, 42.23], [-6.61, -2.17, 40.11], [-4.04, -11.15, 39.31], [-6.61, -2.17, 37.41], [-4.05, -11.15, 36.61], [-9.14, -11.13, 34.46], [-6.59, -2.14, 32.62], [-0.11, -0.04, 31.49]], "relaxed_positions_A": [[-6.73, -9.14, 7.74], [-4.81, -10.79, 8.43], [-4.81, -6.27, 8.48], [-6.72, -1.45, 9.56], [-6.73, -7.39, 9.67], [-4.8, -3.62, 10.42], [-4.8, -9.91, 10.7], [-6.72, -4.97, 11.45], [-6.73, -0.42, 11.8], [-4.8, -2.2, 12.47], [-6.72, -7.75, 13.47], [-4.8, -6.0, 14.13], [-4.8, -10.54, 14.4], [-6.72, -4.24, 15.25], [-6.72, -9.27, 15.49], [-4.8, -1.95, 16.15], [-4.8, -6.98, 16.39], [-6.72, -0.68, 17.24], [-6.72, -5.22, 17.51], [-4.8, -3.47, 18.16], [-6.72, -9.08, 19.2], [-4.8, -10.83, 19.85], [-4.8, -6.29, 20.12], [-6.72, -1.37, 20.97], [-6.72, -7.56, 21.21], [-4.8, -3.66, 21.87], [-4.8, -9.85, 22.11], [-6.72, -4.93, 22.96], [-6.72, -0.39, 23.23], [-4.8, -2.14, 23.89], [-6.69, -7.79, 24.87], [-4.68, -5.74, 25.68], [-4.77, -10.52, 25.84], [-6.67, -4.31, 26.61], [-6.74, -9.23, 26.92], [-4.57, -2.19, 27.39], [-4.79, -7.05, 27.8], [-6.98, -0.29, 29.05], [-6.73, -5.55, 28.78], [-4.85, -3.32, 29.64], [-10.57, -9.14, 7.74], [-8.65, -10.79, 8.43], [-8.65, -6.27, 8.48], [-2.88, -1.45, 9.56], [-2.89, -7.39, 9.67], [-8.64, -3.62, 10.42], [-8.64, -9.91, 10.7], [-2.88, -4.97, 11.45], [-2.89, -0.42, 11.8], [-0.97, -2.2, 12.47], [-2.88, -7.75, 13.47], [-8.64, -6.0, 14.13], [-8.64, -10.54, 14.4], [-2.88, -4.24, 15.25], [-10.56, -9.27, 15.49], [-0.96, -1.95, 16.15], [-8.64, -6.98, 16.39], [-2.88, -0.68, 17.24], [-2.88, -5.22, 17.51], [-8.64, -3.47, 18.16], [-10.56, -9.08, 19.2], [-8.64, -10.83, 19.85], [-8.64, -6.29, 20.12], [-2.88, -1.37, 20.97], [-2.88, -7.56, 21.21], [-8.64, -3.66, 21.87], [-8.64, -9.85, 22.11], [-2.88, -4.93, 22.96], [-2.88, -0.39, 23.23], [-0.96, -2.14, 23.89], [-2.83, -7.76, 24.93], [-8.53, -6.18, 25.46], [-8.65, -10.55, 25.86], [-2.98, -4.01, 26.73], [-10.52, -9.26, 26.95], [-0.79, -1.5, 27.59], [-8.63, -7.02, 27.83], [-2.89, -0.73, 28.58], [-2.87, -4.86, 29.68], [-8.53, -3.48, 29.54], [-2.81, -4.42, 52.8], [-4.08, -2.18, 52.22], [-1.52, -2.17, 50.02], [-2.8, -4.41, 47.92], [-4.07, -2.17, 47.12], [-2.8, -4.41, 45.22], [-4.08, -2.17, 44.42], [-1.52, -2.17, 42.3], [-2.8, -4.41, 40.17], [-4.07, -2.17, 39.37], [-2.8, -4.41, 37.47], [-4.08, -2.17, 36.67], [-1.55, -2.11, 34.56], [-2.83, -4.46, 32.39], [-4.19, -2.02, 31.7], [-6.65, -6.66, 52.8], [-7.92, -4.42, 52.22], [-5.36, -4.41, 50.02], [-6.64, -6.66, 47.92], [-7.91, -4.42, 47.12], [-6.64, -6.66, 45.22], [-7.92, -4.41, 44.42], [-5.36, -4.41, 42.3], [-6.64, -6.66, 40.17], [-7.91, -4.42, 39.37], [-6.64, -6.66, 37.47], [-7.92, -4.41, 36.67], [-5.37, -4.41, 34.6], [-6.67, -6.63, 32.15], [-7.81, -4.21, 31.81], [-6.65, -11.15, 52.8], [-7.92, -8.91, 52.22], [-5.36, -8.9, 50.02], [-6.64, -11.15, 47.92], [-7.91, -8.9, 47.12], [-6.64, -11.15, 45.22], [-7.92, -8.9, 44.42], [-5.36, -8.9, 42.3], [-6.64, -11.15, 40.17], [-7.91, -8.9, 39.37], [-6.64, -11.15, 37.47], [-7.92, -8.9, 36.67], [-5.33, -8.96, 34.53], [-6.59, -11.13, 32.36], [-7.91, -8.96, 31.68], [-10.49, -8.9, 52.8], [-4.08, -6.66, 52.22], [-9.2, -6.66, 50.02], [-10.48, -8.9, 47.92], [-4.07, -6.66, 47.12], [-10.48, -8.9, 45.22], [-4.08, -6.66, 44.42], [-9.2, -6.66, 42.3], [-10.48, -8.9, 40.17], [-4.07, -6.66, 39.37], [-10.48, -8.9, 37.47], [-4.08, -6.66, 36.67], [-9.16, -6.7, 34.55], [-10.44, -8.95, 32.36], [-4.1, -6.85, 31.79], [-6.65, -2.17, 52.8], [-4.08, -11.15, 52.22], [-9.2, -11.14, 50.02], [-6.64, -2.17, 47.92], [-4.07, -11.15, 47.12], [-6.64, -2.17, 45.22], [-4.08, -11.15, 44.42], [-9.2, -11.15, 42.3], [-6.64, -2.17, 40.17], [-4.07, -11.15, 39.37], [-6.64, -2.17, 37.47], [-4.08, -11.15, 36.67], [-9.17, -11.11, 34.57], [-6.62, -2.11, 32.73], [-0.16, -0.02, 31.48]], "largest_force_eV_per_A": 0.042}, "run_times": ["structure search with the learned potential PET-MAD and D3 (155 atoms): 256 s on 16 vCPUs (AMD EPYC).", "r²SCAN+rVV10 potentials and edges of a bulk crystal in our DFT code, 2 runs (5 to 20 atoms): 4 to 6 s each on 16 vCPUs (AMD EPYC).", "HSE06 band edges of a bulk crystal in our DFT code, 2 runs (5 to 20 atoms): 6 to 18 s each on 16 vCPUs (AMD EPYC).", "r²SCAN+rVV10 relaxation of a slab in our DFT code, 3 runs (75 to 155 atoms): 47 to 602 s each on 16 vCPUs (AMD EPYC, Intel Xeon).", "r²SCAN+rVV10 single point of a slab in our DFT code, 3 runs (75 to 155 atoms): 49 to 467 s each on 16 vCPUs (AMD EPYC, Intel Xeon)."]}